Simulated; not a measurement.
{"property": "local vibrational modes of a defect", "host": "rhombohedral LaAlO₃", "formula": "LaAlO3", "defect": "F on a site of O paired with an interstitial H", "symbol": "F_O–H_i", "charge": "0", "space_group_of_the_host": "R-3c", "series": ["Local modes of an interstitial H paired with another defect, in rhombohedral LaAlO₃", "Local modes of F_O–H_i in rhombohedral LaAlO₃, by charge", "Local modes of F_O–H_i(0) across hosts"], "method": "Every value is calculated by DFT, and not measured, in the plane-wave PAW program VASP 6.6.1, and is in the meta-GGA r²SCAN unless it's under another method's name. The cell has 160 sites, on the lattice of r²SCAN in our DFT code, with one mean-value k-point, a cutoff of 500 eV and the PAW files Al, F_GW_new, H_GW, La_GW and O_GW_new. Each run began with a rough one in PBEsol. The form and spin that it starts from were the lowest at this charge in HSE06, in a search of many sites, shapes and spins in our DFT code, on an earlier build, in which this charge is stable for some Fermi levels. That leaves out states whose carrier spreads into the host's bands. Such a search misses a lower form in about 4% of cases. r²SCAN relaxed that start, and moved each light atom (H#2 and F#1) by ±0.02 Å along three axes. The other force constants began as the perfect supercell's in r²SCAN, with guessed springs for new bonds. Those that a local mode needs were then calculated, by further moves along it, until at least 95% of it lay along calculated moves. That analysis is by our own code. To compare methods, r²SCAN, the screened hybrid HSE06 and the GGAs PBEsol and RPBE were each set to relax the defect in a cell of 80 sites with one k-point, and to move it there along the highest of those modes, up to three (only the highest of a degenerate set), allowing for a small change in their shape. All keep that one lattice. Each method's own would change its values. There is no dispersion term, spin–orbit coupling, temperature or zero-point expansion of the lattice.", "lab_check": "For modes of H, r²SCAN passed a check against 43 measured lines, mostly stretches, in Si, Ge, III–V and II–VI compounds and oxides. Taking the anharmonic fundamental where one is given, it was 3.3% off on average and 12% at worst, and its changes between defects in one host were 15% off, with the right sign in all 61 that were over 3%. Ten of those stretches have only a harmonic value, which was 5% too high on average. With the same anharmonic shifts, HSE06 was about 4% off (mostly too high), PBEsol 6% (mostly too low) and RPBE 3%. For modes of heavier atoms, r²SCAN passed a check against 45 measured lines in semiconductors, with none in an oxide. It found no mode for one. Its harmonic values of the rest were 2.0% off on average and 9% at worst, and its changes between defects in one host were 8% off, with the right sign in 269 of the 270 that were over 3%. HSE06 was about 2% off, and PBEsol and RPBE 3 to 4% too low. Over both H and heavier atoms, 45 isotope shifts were 4.6% off. Most of the measured lines were read in abstracts, reviews and tables, and no mode in a gap of the host's bands was among them.", "known_error": "Most defects' modes in such crystals differ by under 3% between this cell and a smaller one. But among those for which the smaller was given up, as here, they differed by up to 15%, and no cell larger than this one was tried. Harder PAW files at 950 eV changed 115 defects' modes by 0.5% on average and 7% at most. Moving every atom changed three defects' by at most 0.2%. A mode near a band's edge can count as local in one cell and not in another, and one can be missed if it's weakly localised, above all in a gap, or if it lies mostly on a displaced neighbour. Under 1,000 cm⁻¹ HSE06's values, which come from its forces, are now and then rough. ", "definitions": "A local mode here lies outside the perfect crystal's phonon bands (over 1% above their top, or in a gap and 2.5% clear of them), and has at least 30% of its kinetic energy on the light atoms and their neighbours. The defect's other atoms may have modes of their own, which are given apart, and only where they were calculated and lie over 2% above the bands. The point group is that of the atoms within about 3 Å of the defect, to 0.05 Å. Modes that it makes degenerate are given as one, at their mean, since the cell's shape and its k-points can split them, and can lower the point group too. Wavenumbers are harmonic unless they're called anharmonic, and are for each element's commonest isotope. Whether a mode shows in infrared absorption or Raman scattering isn't calculated. A light atom's force constants and own wavenumbers are with every other atom held, along its three principal axes, and aren't lines of a spectrum. Its quartiles are those of the wavenumbers among which its kinetic energy along that axis is shared once all atoms move. Inside the host's bands these are rough, since they rest mostly on the perfect crystal's force constants, and are no sharp lines. A small v is a vacancy.", "notes": ["A smaller cell, of 80 sites, was tried first and given up. A light atom's bond came out 3.8% off the search's."], "structure_in_r²SCAN": {"shape": "One F lies 0.77 Å from a 6-fold site of O, with 2 Al at 1.85 to 2.40 Å, 1 H at 1.91 Å, 1 O at 2.34 Å and 2 La at 2.36 to 2.47 Å. One H lies between the sites, with 1 Al at 1.80 Å, 1 F at 1.91 Å, 1 O at 2.06 Å and 2 La at 2.15 to 2.16 Å. Those two atoms are 1.91 Å apart.", "point_group": "C1", "atoms_Å": {"F#1": "0.000 0.000 0.000", "H#2": "0.643 1.699 0.603", "Al#3": "1.709 1.459 -0.832", "Al#4": "-1.159 -0.327 1.403", "O#5": "2.052 3.120 0.101", "La#6": "-1.090 2.932 0.259", "La#7": "1.652 1.354 2.478", "La#8": "-1.117 -0.238 -2.062", "La#9": "1.645 -1.823 0.257"}, "largest_force_left_eV/Å": 0.008}, "electrons_in_r²SCAN": {"net_spin_μB": 0, "least_gap_within_one_spin_at_the_k_point_eV": 3.71, "energies_of_other_net_spins_above_it_unrelaxed_with_80_sites_and_one_k_point_eV": {"2 μB": 3.95}}, "top_of_the_host's_phonon_bands_in_r²SCAN": "767 cm⁻¹, from the force constants of a perfect cell of 160 sites. Those lack the long-range field of the longest longitudinal optical waves, which may lie higher, or in a gap. Without that field a gap among the optical bands can also close, and a mode in it then isn't listed.", "local_modes": [{"r²SCAN_wavenumber_cm⁻¹": 1460, "degeneracy": 1, "lies": "91% above the host's phonon bands", "shares_of_its_kinetic_energy": {"H#2": 0.98}, "moves_for_a_longest_of_1": {"H#2": "-0.89 -0.09 -0.45"}, "changes_of_bonds_with_those_moves": {"H#2–Al#3": 0.15, "F#1–H#2": -0.54, "H#2–O#5": 0.58, "H#2–La#6": -0.74, "H#2–La#7": 0.8}, "direction_of_H#2's_move": "63° from the c axis", "isotopes_in_r²SCAN": [{"change": "D in place of H at H#2", "wavenumber_cm⁻¹": 1045, "shift_cm⁻¹": -415.0, "ratio_of_H's_to_D's": 1.397}], "by_method_with_80_sites_and_one_k_point_cm⁻¹": {"r²SCAN": 1499, "HSE06": 1516, "PBEsol": 1473, "RPBE": 1500}, "methods'_range_as_%_of_their_mean": 2.9}, {"r²SCAN_wavenumber_cm⁻¹": 1391, "degeneracy": 1, "lies": "81% above the host's phonon bands", "shares_of_its_kinetic_energy": {"H#2": 0.97}, "moves_for_a_longest_of_1": {"H#2": "0.05 0.95 -0.31"}, "changes_of_bonds_with_those_moves": {"H#2–Al#3": -0.15, "F#1–H#2": 0.79, "H#2–O#5": -0.79, "H#2–La#6": -0.56, "H#2–La#7": 0.4}, "direction_of_H#2's_move": "72° from the c axis", "isotopes_in_r²SCAN": [{"change": "D in place of H at H#2", "wavenumber_cm⁻¹": 1001, "shift_cm⁻¹": -389.6, "ratio_of_H's_to_D's": 1.389}], "by_method_with_80_sites_and_one_k_point_cm⁻¹": {"r²SCAN": 1412, "HSE06": 1387, "PBEsol": 1322, "RPBE": 1356}, "methods'_range_as_%_of_their_mean": 6.6}, {"r²SCAN_wavenumber_cm⁻¹": 1284, "degeneracy": 1, "lies": "67% above the host's phonon bands", "shares_of_its_kinetic_energy": {"H#2": 0.95}, "moves_for_a_longest_of_1": {"H#2": "-0.46 0.30 0.84"}, "changes_of_bonds_with_those_moves": {"H#2–Al#3": 0.98, "F#1–H#2": 0.4, "H#2–O#5": 0.34, "H#2–La#6": -0.41, "H#2–La#7": -0.47}, "direction_of_H#2's_move": "33° from the c axis", "isotopes_in_r²SCAN": [{"change": "D in place of H at H#2", "wavenumber_cm⁻¹": 937, "shift_cm⁻¹": -346.7, "ratio_of_H's_to_D's": 1.37}], "note": "In a cell of 80 sites with one k-point it changed its shape, or by over 6%, so its value is less sure, and the methods aren't compared on it."}], "light_atoms_in_r²SCAN": [{"atom": "H#2", "neighbours_Å": {"Al#3": 1.804, "F#1": 1.914, "O#5": 2.063, "La#6": 2.155, "La#7": 2.157}, "principal_axes": [{"axis": "-0.88 -0.01 -0.48", "force_constant_eV/Å²": 7.76, "own_wavenumber_cm⁻¹": 1447, "quartiles_cm⁻¹": [1460, 1460, 1460]}, {"axis": "-0.14 -0.95 0.26", "force_constant_eV/Å²": 6.93, "own_wavenumber_cm⁻¹": 1368, "quartiles_cm⁻¹": [1390, 1390, 1390]}, {"axis": "-0.46 0.30 0.84", "force_constant_eV/Å²": 5.83, "own_wavenumber_cm⁻¹": 1255, "quartiles_cm⁻¹": [1280, 1280, 1280]}], "harmonic_zero_point_energy_saved_by_D_meV": 73}, {"atom": "F#1", "neighbours_Å": {"Al#4": 1.849, "H#2": 1.914, "La#8": 2.357, "La#9": 2.469}, "principal_axes": [{"axis": "0.66 0.64 -0.40", "force_constant_eV/Å²": 13.8, "own_wavenumber_cm⁻¹": 444, "quartiles_cm⁻¹": [220, 370, 500]}, {"axis": "-0.20 -0.37 -0.91", "force_constant_eV/Å²": 11.3, "own_wavenumber_cm⁻¹": 401, "quartiles_cm⁻¹": [290, 350, 420]}, {"axis": "0.72 -0.68 0.11", "force_constant_eV/Å²": 7.27, "own_wavenumber_cm⁻¹": 323, "quartiles_cm⁻¹": [210, 290, 360]}]}], "bonds_by_method_with_80_sites_and_one_k_point_Å": {"H#2–Al#3": {"r²SCAN": 1.88, "HSE06": 1.854, "PBEsol": 1.878, "RPBE": 1.883}, "F#1–Al#4": {"r²SCAN": 1.886, "HSE06": 1.883, "PBEsol": 1.907, "RPBE": 1.913}}, "host_crystal": {"primitive_cell_Å": ["-2.6844 1.5498 4.3704", "-2.6844 -1.5498 -4.3704", "0.0000 -3.0997 4.3704"], "supercell_matrices": {"160 sites": [[-1, 1, -1], [-1, 1, 3], [3, 1, -1]], "80 sites": [[0, 0, 2], [2, 0, 0], [0, 2, 0]]}}, "run_times": ["r²SCAN relaxation, force constants and local modes, in VASP, in the small cell (81 atoms): 4,620 s on 16 vCPUs (AMD EPYC).", "r²SCAN relaxation, force constants and local modes, in VASP, in the main cell (161 atoms): 18,328 s on 32 vCPUs (AMD EPYC).", "r²SCAN relaxation and displacements, in VASP, in the small cell (81 atoms): 2,268 s on 16 vCPUs (Intel Xeon).", "HSE06 relaxation and displacements, in VASP, in the small cell (81 atoms): 4,100 s on 32 vCPUs (AMD EPYC).", "PBEsol relaxation and displacements, in VASP, in the small cell, begun again by direct minimisation as density mixing had failed (81 atoms): 2,162 s on 16 vCPUs (AMD EPYC).", "RPBE relaxation and displacements, in VASP, in the small cell, begun again by direct minimisation as density mixing had failed (81 atoms): 3,831 s on 16 vCPUs (AMD EPYC).", "r²SCAN single point at another spin, in VASP, in the small cell (81 atoms): 741 s on 16 vCPUs (AMD EPYC)."]}